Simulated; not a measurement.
{"formula": "Hf3V2Al6", "space_group": "Pmmn", "property": "orbital make-up of the electronic states", "method": {"name": "r²SCAN, with Löwdin's projections of the states", "program": "our DFT code", "known_error": "In our tests on 61 crystals, our DFT code and VASP agreed within 0.05 eV on a centre and 1 point on a share nine times in ten, but another choice of orbitals often changes a share by 10 to 60% of itself, and typically moves a centre by 0.1 eV, or by 0.3 for an early metal's d and 0.7 for a metal's p."}, "notes": ["Our DFT code projects the states on free atoms' orbitals, made orthogonal by Löwdin's method, and our own script averages over energy, so counts and shares are approximate.", "A shell's centre is the mean energy of the middle 80% of its filled states, over all its element's atoms, and its marks are the means around their 10% and 90% points. Its count includes its share of the bonds, so a formally empty shell has one too.", "Energies are from the Fermi level, and states are counted down to −17 eV. A shell may have gaps between its marks, so its centre is a mean and needn't be a level. Weight in a distant band can pull a mark far out, and the centre too.", "Densities of states are of both spins, and are converged to about 5%, except beside narrow peaks and in dips. Those at the Fermi level are averaged over about 0.1 eV, so beside a steep edge they take in its tail.", "The rest of the states lies in shells that aren't named, such as most elements' outer s, or in no orbital, as between the atoms. Most metals' empty p shells aren't projected on, so their neighbours' counts and shares take in part of that weight.", "These states are calculated without spin–orbit coupling, which would split Hf 5d.", "The remaining notes are on the crystal's structure and ground state.", "r²SCAN can give a metal moments that are too large, or that the real one lacks, and can choose the wrong order."], "values": {"filled_shells": {"Hf 5d": {"electrons_per_atom": 3.2, "centre_eV": -1.95, "lower_mark_eV": -5.0, "upper_mark_eV": -0.4}, "V 3d": {"electrons_per_atom": 3.9, "centre_eV": -1.39, "lower_mark_eV": -3.3, "upper_mark_eV": -0.4}, "Al 3p": {"electrons_per_atom": 2.3, "centre_eV": -3.06, "lower_mark_eV": -7.0, "upper_mark_eV": -0.8}}, "states_at_the_fermi_level_per_eV_per_atom": 0.47, "mean_states_per_eV_per_atom_in_ranges_from_the_fermi_level": {"−1.5 to 0 eV": 0.79, "−0.3 to 0 eV": 0.48, "0 to 0.3 eV": 0.43, "0 to 1.5 eV": 0.51}, "shares_at_the_fermi_level_percent": {"Hf 5d": 41, "V 3d": 32, "Al 3p": 20, "the rest": 7}, "states_at_the_fermi_level_per_eV_per_atom_of_its_element": {"Hf 5d": 0.72, "V 3d": 0.83, "Al 3p": 0.17}}, "structure": {"origin_choice": 2, "cell": {"a": 5.421, "b": 8.936, "c": 7.812}, "sites": [["Hf", "2a", 0.25, 0.25, 0.2156], ["Hf", "4e", 0.25, 0.5329, 0.6546], ["V", "4c", 0, 0, 0], ["Al", "2a", 0.25, 0.25, 0.8583], ["Al", "2b", 0.25, 0.75, 0.9474], ["Al", "4e", 0.25, 0.5635, 0.2721], ["Al", "4f", 0.0104, 0.25, 0.5399]], "relaxed_in": "r²SCAN", "starting_structure": "a guess, made by putting other elements into another crystal's structure, and relaxing or resizing it with learned potentials"}, "ground_state": {"method": "r²SCAN", "program": "our DFT code", "energy_above_hull_meV_per_atom": 69, "magnetic_order": "antiferromagnetic"}, "notes_on_the_results": {"notes": ["Within 1.5 eV of the Fermi level the density of states, per eV and atom and averaged over about 0.1 eV, is highest (1.07) at the lower end of that range. Within 1.5 eV of the Fermi level it is lowest (0.35) at +0.40 eV."]}, "run_times": {"this_property": ["Our DFT code, r²SCAN single point with density of states (22 atoms, 140 k-points, 864-point k-mesh for the density of states, spin-polarised): 18 min on 16 vCPUs (Intel Xeon)."]}}